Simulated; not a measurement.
{"material": "F-43m YNiBi(110) on P6₃/mmc MoTe₂(0001)", "family": "junctions of semiconductors and insulators", "design": {"substrate": "MoTe2", "film": "YNiBi", "fit": 1}, "method": "One abrupt interface between two stoichiometric slabs in vacuum, at 0 K, with the film strained to the substrate. Indices are on the axes of each space group's standard setting. Each crystal was relaxed beforehand in r²SCAN+rVV10 in VASP. The learned potential PET-MAD ranked its faces and endings, and with D3 chose the arrangement, and but for magnetic metals and some other magnets set the film's thinning and inner displacements and each slab's far face, which DFT holds as they are. r²SCAN+rVV10 in our DFT code (PAW, 480 eV, dipole correction) relaxed up to 6 Å on each side of the interface, and the same atoms of each slab alone, for up to three pairs of endings. The values are those of the pair with the highest work of separation less the cost of its two cuts, which is the potential's less what the bare slabs gain in DFT. Band edges are those of the unstrained bulk crystals in HSE06, plus any spin–orbit shift from r²SCAN in VASP, lined up by the atoms' potentials in each slab's middle, and followed to the interface along any field there.", "check_against_measurements": {"summary": "The valence offsets were compared with published measurements on 103 pairs, whatever face was measured, and the conduction offsets on 40, many of them derived from measured gaps. They were 0.91 and 0.93 eV off (root mean square). Half of the valence offsets were within 0.38 eV, but 19 missed by over 1 eV, and the worst by 3.9 eV. Sorted afterwards, those with a face that is said to be made neutral by a partly filled plane, or with a warning of a field, did no better than predicting no change, and those with a gap of over 6 eV were about 1.2 eV off. The work and the dipole are unchecked. About a fifth of the library was added after this comparison: most of its magnets, ordered alloys and semimetals, every crystal of over 24 atoms, and those with Pr, Nd or a noble gas.", "properties": {"valence offset": {"bar": "missed, with a mean error in a change of 0.92 eV, against a bar of 0.35 and 1.76 for predicting no change", "least_change_taken_as_resolved": "0.95 eV"}, "conduction offset": {"bar": "missed, with a mean error in a change of 0.70 eV, against a bar of 0.35 and 1.42 for predicting no change", "least_change_taken_as_resolved": "0.95 eV"}}}, "known_limit": "Our DFT code often warns that a k-mesh, which is shifted off Γ, lacks the crystal's symmetry. For 107 bulk crystals with that warning, the HSE06 gaps were within 0.1 eV of VASP's. Its effect on the slabs is untested.", "warnings": ["Spin–orbit coupling may close or invert YNiBi's gap, which these edges don't allow for, so they may be out by a few tenths of an eV.", "Nothing tests how far the two crystals would react in time, or whether this interface could be grown. Other faces, endings or oxygen contents can give very different values."], "substrate": {"formula": "MoTe2", "space_group": "P6_3/mmc", "lattice_lengths_A": [3.546, 3.546, 14.239], "face": "(0001)", "cells_in_the_ending": 1, "outer_planes_before_relaxing": "Te, Mo at 1.8 Å", "on_the_relaxed_bare_face": "each element's outermost atom lies at a depth of 0.0 Å for Te and 1.8 Å for Mo", "hse06_gap_eV": 1.21, "r2scan_rvv10_gap_without_spin_orbit_coupling_eV": 0.9, "spin_orbit_coupling_included": true, "bare_ionisation_energy_eV": 5.14, "bare_electron_affinity_eV": 3.93}, "film": {"formula": "YNiBi", "space_group": "F-43m", "lattice_lengths_A": [6.427, 6.427, 6.427], "face": "(110)", "cells_in_the_ending": 1, "outer_planes_before_relaxing": "YNiBi, YNiBi at 2.3 Å", "on_the_relaxed_bare_face": "each element's outermost atom lies at a depth of 0.0 Å for Bi, 0.3 Å for Y and 0.4 Å for Ni", "note": "The lattice lengths are the unstrained crystal's, and the bare levels the strained film's.", "hse06_gap_eV": 0.22, "r2scan_rvv10_gap_without_spin_orbit_coupling_eV": 0.3, "spin_orbit_coupling_included": true, "bare_ionisation_energy_eV": 3.76, "bare_electron_affinity_eV": 3.54}, "fit": "3 cells of YNiBi(110) on 8 of MoTe₂(0001), with [001] along [1-100], in 87.1 Å² and 186 atoms; the film is strained by +4.0% and −4.5% in the plane and −0.1% along its normal", "values": {"valence_offset_eV": 0.87, "conduction_offset_eV": -0.12, "work_of_separation_J_per_m2": 0.71, "shortest_distance_across_A": 2.54, "interface_dipole_eV": -0.51, "alignment": "between types I and II, as the two conduction edges are nearly level"}, "standard_errors": {}, "definitions": {"valence_offset_eV": "The film's valence edge less the substrate's.", "conduction_offset_eV": "The film's conduction edge less the substrate's.", "work_of_separation_J_per_m2": "The energy to part the interface into two relaxed slabs, with the film still strained.", "shortest_distance_across_A": "The shortest distance between an atom of the substrate and one of the film.", "interface_dipole_eV": "How far joining raises the film's levels against the substrate's, from where a common vacuum level puts them."}, "search": ["the learned potential PET-MAD, with D3's dispersion, relaxed 32 placings, and has a work of separation of 0.80 J/m² for this one", "MoTe₂ ends, before relaxing and in one cell of its face, in Te, Mo at 1.8 Å", "YNiBi ends, before relaxing and in one cell of its face, in YNiBi, YNiBi at 2.3 Å"], "other_endings": [], "bonding": "shortest distance across 2.54 Å (Ni–Te, the film's atom first); contacts within 1.17 times their covalent radii and 0.7 Å of both atoms' shortest: Ni–Te 2.3 per nm² at 2.54 Å, Y–Te 5.7 per nm² at 3.13–3.29 Å", "structure": {"cell_A": [[0.0, 6.142, 0.0], [-14.183, 0.0, 0.0], [0.0, 0.0, 61.44]], "symbols": "Te Mo Te Te Mo Te Te Mo Te Te Mo Te Te Mo Te Te Mo Te Te Mo Te Te Mo Te Te Mo Te Te Mo Te Te Mo Te Te Mo Te Te Mo Te Te Mo Te Te Mo Te Te Mo Te Te Mo Te Te Mo Te Te Mo Te Te Mo Te Te Mo Te Te Mo Te Te Mo Te Te Mo Te Te Mo Te Te Mo Te Te Mo Te Te Mo Te Te Mo Te Te Mo Te Te Mo Te Te Mo Te Y Ni Bi Y Ni Bi Y Ni Bi Y Ni Bi Y Ni Bi Y Ni Bi Y Ni Bi Y Ni Bi Y Ni Bi Y Ni Bi Y Ni Bi Y Ni Bi Y Ni Bi Y Ni Bi Y Ni Bi Y Ni Bi Y Ni Bi Y Ni Bi Y Ni Bi Y Ni Bi Y Ni Bi Y Ni Bi Y Ni Bi Y Ni Bi Y Ni Bi Y Ni Bi Y Ni Bi Y Ni Bi Y Ni Bi Y Ni Bi", "substrate_atoms": 96, "positions_from_the_learned_potential_A": [[-8.87, 1.02, 6.62], [-10.64, 2.05, 8.41], [-8.87, 1.02, 10.2], [-10.64, 2.05, 13.68], [-8.86, 1.02, 15.48], [-10.64, 2.05, 17.27], [-8.86, 1.02, 20.8], [-10.64, 2.05, 22.6], [-8.86, 1.02, 24.39], [-10.62, 2.12, 28.12], [-8.7, 0.96, 29.76], [-10.62, 2.1, 31.33], [-10.64, 4.09, 6.62], [-12.42, 5.12, 8.41], [-10.64, 4.09, 10.2], [-12.41, 5.12, 13.68], [-10.64, 4.09, 15.48], [-12.41, 5.12, 17.27], [-10.64, 4.09, 20.8], [-12.41, 5.12, 22.6], [-10.64, 4.09, 24.39], [-12.34, 5.17, 27.88], [-10.61, 4.37, 29.8], [-12.52, 5.13, 31.65], [-5.32, 1.02, 6.62], [-7.1, 2.05, 8.41], [-5.32, 1.02, 10.2], [-7.09, 2.05, 13.68], [-5.32, 1.02, 15.48], [-7.09, 2.05, 17.27], [-5.32, 1.02, 20.8], [-7.09, 2.05, 22.6], [-5.32, 1.02, 24.39], [-7.1, 2.06, 27.87], [-5.29, 1.07, 29.64], [-6.99, 2.12, 31.46], [-7.1, 4.09, 6.62], [-8.87, 5.12, 8.41], [-7.1, 4.09, 10.2], [-8.86, 5.12, 13.68], [-7.09, 4.09, 15.48], [-8.86, 5.12, 17.27], [-7.09, 4.09, 20.8], [-8.86, 5.12, 22.6], [-7.09, 4.09, 24.39], [-8.88, 5.18, 27.88], [-7.13, 4.12, 29.65], [-8.71, 5.13, 31.65], [-1.78, 1.02, 6.62], [-3.55, 2.05, 8.41], [-1.78, 1.02, 10.2], [-3.55, 2.05, 13.68], [-1.77, 1.02, 15.48], [-3.55, 2.05, 17.27], [-1.77, 1.02, 20.8], [-3.55, 2.05, 22.6], [-1.77, 1.02, 24.39], [-3.53, 2.02, 27.79], [-1.76, 1.08, 29.63], [-3.52, 2.09, 31.45], [-3.55, 4.09, 6.62], [-5.33, 5.12, 8.41], [-3.55, 4.09, 10.2], [-5.32, 5.12, 13.68], [-3.55, 4.09, 15.48], [-5.32, 5.12, 17.27], [-3.55, 4.09, 20.8], [-5.32, 5.12, 22.6], [-3.55, 4.09, 24.39], [-5.34, 5.14, 27.83], [-3.53, 4.05, 29.55], [-5.23, 5.1, 31.34], [-12.42, 1.02, 6.62], [-0.01, 2.05, 8.41], [-12.42, 1.02, 10.2], [-14.18, 2.05, 13.68], [-12.41, 1.02, 15.48], [-14.18, 2.05, 17.27], [-12.41, 1.02, 20.8], [-14.18, 2.05, 22.6], [-12.41, 1.02, 24.39], [-14.13, 2.05, 27.86], [-12.54, 0.95, 29.76], [-0.05, 2.12, 31.46], [-0.0, 4.09, 6.62], [-1.78, 5.12, 8.41], [-0.01, 4.09, 10.2], [-1.77, 5.12, 13.68], [0.0, 4.09, 15.48], [-1.77, 5.12, 17.27], [0.0, 4.09, 20.8], [-1.77, 5.12, 22.6], [0.0, 4.09, 24.39], [-1.7, 5.13, 27.83], [-14.09, 4.11, 29.64], [-1.8, 5.1, 31.32], [-8.27, 0.73, 54.59], [-5.9, 2.35, 54.51], [-8.26, 3.77, 54.82], [-5.9, 3.78, 52.42], [-8.27, 5.29, 52.41], [-5.9, 0.68, 52.39], [-8.26, 0.71, 50.13], [-5.9, 2.23, 50.13], [-8.26, 3.76, 50.13], [-5.9, 3.78, 47.86], [-8.26, 5.3, 47.86], [-5.9, 0.69, 47.86], [-8.26, 0.71, 45.59], [-5.9, 2.23, 45.59], [-8.26, 3.76, 45.59], [-5.9, 3.78, 43.32], [-8.26, 5.3, 43.32], [-5.9, 0.69, 43.32], [-8.26, 0.71, 41.05], [-5.9, 2.23, 41.05], [-8.26, 3.76, 41.05], [-5.91, 3.8, 38.77], [-8.27, 5.29, 38.78], [-5.91, 0.71, 38.8], [-8.26, 0.68, 36.53], [-5.92, 2.25, 36.53], [-8.29, 3.74, 36.45], [-5.94, 3.67, 34.13], [-8.32, 5.26, 34.17], [-5.91, 0.59, 34.4], [-13.0, 0.73, 54.59], [-10.63, 2.35, 54.51], [-12.99, 3.77, 54.82], [-10.63, 3.78, 52.42], [-12.99, 5.29, 52.41], [-10.63, 0.68, 52.39], [-12.99, 0.71, 50.13], [-10.63, 2.23, 50.13], [-12.99, 3.76, 50.13], [-10.63, 3.78, 47.86], [-12.99, 5.3, 47.86], [-10.63, 0.69, 47.86], [-12.99, 0.71, 45.59], [-10.63, 2.23, 45.59], [-12.99, 3.76, 45.59], [-10.63, 3.78, 43.32], [-12.99, 5.3, 43.32], [-10.63, 0.69, 43.32], [-12.99, 0.71, 41.05], [-10.63, 2.23, 41.05], [-12.99, 3.76, 41.05], [-10.63, 3.8, 38.78], [-12.99, 5.29, 38.78], [-10.63, 0.72, 38.79], [-13.01, 0.68, 36.52], [-10.63, 2.26, 36.53], [-12.98, 3.74, 36.45], [-10.63, 3.65, 34.03], [-12.95, 5.26, 34.16], [-10.63, 0.58, 34.44], [-3.54, 0.73, 54.59], [-1.18, 2.35, 54.51], [-3.54, 3.77, 54.82], [-1.17, 3.78, 52.42], [-3.54, 5.29, 52.41], [-1.18, 0.68, 52.39], [-3.54, 0.71, 50.13], [-1.17, 2.23, 50.13], [-3.54, 3.76, 50.13], [-1.17, 3.78, 47.86], [-3.54, 5.3, 47.86], [-1.17, 0.69, 47.86], [-3.54, 0.71, 45.59], [-1.17, 2.23, 45.59], [-3.54, 3.76, 45.59], [-1.17, 3.78, 43.32], [-3.54, 5.3, 43.32], [-1.17, 0.69, 43.32], [-3.54, 0.71, 41.05], [-1.17, 2.23, 41.05], [-3.54, 3.76, 41.05], [-1.17, 3.79, 38.77], [-3.54, 5.28, 38.79], [-1.17, 0.71, 38.79], [-3.54, 0.67, 36.55], [-1.16, 2.24, 36.53], [-3.54, 3.72, 36.49], [-1.15, 3.68, 34.13], [-3.55, 5.36, 34.4], [-1.18, 0.59, 34.39]], "relaxed_positions_A": [[-8.87, 1.02, 6.62], [-10.64, 2.05, 8.41], [-8.87, 1.02, 10.2], [-10.64, 2.05, 13.68], [-8.86, 1.02, 15.48], [-10.64, 2.05, 17.27], [-8.86, 1.02, 20.8], [-10.64, 2.05, 22.6], [-8.86, 1.02, 24.39], [-10.62, 2.16, 28.08], [-8.77, 0.97, 29.76], [-10.62, 2.16, 31.37], [-10.64, 4.09, 6.62], [-12.42, 5.12, 8.41], [-10.64, 4.09, 10.2], [-12.41, 5.12, 13.68], [-10.64, 4.09, 15.48], [-12.41, 5.12, 17.27], [-10.64, 4.09, 20.8], [-12.41, 5.12, 22.6], [-10.64, 4.09, 24.39], [-12.36, 5.21, 27.85], [-10.62, 4.4, 29.76], [-12.52, 5.15, 31.66], [-5.32, 1.02, 6.62], [-7.1, 2.05, 8.41], [-5.32, 1.02, 10.2], [-7.09, 2.05, 13.68], [-5.32, 1.02, 15.48], [-7.09, 2.05, 17.27], [-5.32, 1.02, 20.8], [-7.09, 2.05, 22.6], [-5.32, 1.02, 24.39], [-7.12, 2.09, 27.89], [-5.27, 1.11, 29.65], [-7.03, 2.15, 31.45], [-7.1, 4.09, 6.62], [-8.87, 5.12, 8.41], [-7.1, 4.09, 10.2], [-8.86, 5.12, 13.68], [-7.09, 4.09, 15.48], [-8.86, 5.12, 17.27], [-7.09, 4.09, 20.8], [-8.86, 5.12, 22.6], [-7.09, 4.09, 24.39], [-8.88, 5.21, 27.85], [-7.14, 4.18, 29.64], [-8.73, 5.15, 31.66], [-1.78, 1.02, 6.62], [-3.55, 2.05, 8.41], [-1.78, 1.02, 10.2], [-3.55, 2.05, 13.68], [-1.77, 1.02, 15.48], [-3.55, 2.05, 17.27], [-1.77, 1.02, 20.8], [-3.55, 2.05, 22.6], [-1.77, 1.02, 24.39], [-3.53, 2.05, 27.78], [-1.79, 1.11, 29.65], [-3.53, 2.13, 31.47], [-3.55, 4.09, 6.62], [-5.33, 5.12, 8.41], [-3.55, 4.09, 10.2], [-5.32, 5.12, 13.68], [-3.55, 4.09, 15.48], [-5.32, 5.12, 17.27], [-3.55, 4.09, 20.8], [-5.32, 5.12, 22.6], [-3.55, 4.09, 24.39], [-5.34, 5.18, 27.84], [-3.53, 4.07, 29.55], [-5.25, 5.13, 31.34], [-12.42, 1.02, 6.62], [-0.01, 2.05, 8.41], [-12.42, 1.02, 10.2], [-14.18, 2.05, 13.68], [-12.41, 1.02, 15.48], [-14.18, 2.05, 17.27], [-12.41, 1.02, 20.8], [-14.18, 2.05, 22.6], [-12.41, 1.02, 24.39], [-14.13, 2.09, 27.88], [-12.47, 0.97, 29.76], [-0.03, 2.15, 31.45], [-0.0, 4.09, 6.62], [-1.78, 5.12, 8.41], [-0.01, 4.09, 10.2], [-1.77, 5.12, 13.68], [0.0, 4.09, 15.48], [-1.77, 5.12, 17.27], [0.0, 4.09, 20.8], [-1.77, 5.12, 22.6], [0.0, 4.09, 24.39], [-1.73, 5.18, 27.84], [-14.1, 4.17, 29.63], [-1.81, 5.13, 31.33], [-8.27, 0.67, 54.62], [-5.91, 2.29, 54.54], [-8.27, 3.72, 54.85], [-5.9, 3.72, 52.46], [-8.27, 5.24, 52.44], [-5.91, 0.63, 52.42], [-8.27, 0.66, 50.16], [-5.9, 2.17, 50.16], [-8.27, 3.71, 50.16], [-5.9, 3.73, 47.89], [-8.27, 5.25, 47.89], [-5.9, 0.64, 47.89], [-8.27, 0.66, 45.62], [-5.9, 2.17, 45.62], [-8.27, 3.71, 45.62], [-5.9, 3.73, 43.35], [-8.27, 5.25, 43.35], [-5.9, 0.64, 43.35], [-8.27, 0.66, 41.08], [-5.9, 2.17, 41.08], [-8.27, 3.71, 41.08], [-5.91, 3.74, 38.8], [-8.27, 5.24, 38.81], [-5.91, 0.65, 38.83], [-8.26, 0.62, 36.55], [-5.91, 2.19, 36.57], [-8.28, 3.69, 36.49], [-5.94, 3.61, 34.18], [-8.3, 5.2, 34.16], [-5.89, 0.53, 34.44], [-13.0, 0.67, 54.62], [-10.63, 2.29, 54.54], [-12.99, 3.72, 54.85], [-10.63, 3.72, 52.46], [-13.0, 5.24, 52.44], [-10.63, 0.63, 52.42], [-12.99, 0.66, 50.16], [-10.63, 2.17, 50.16], [-12.99, 3.71, 50.16], [-10.63, 3.73, 47.89], [-12.99, 5.25, 47.89], [-10.63, 0.64, 47.89], [-12.99, 0.66, 45.62], [-10.63, 2.17, 45.62], [-12.99, 3.71, 45.62], [-10.63, 3.73, 43.35], [-12.99, 5.25, 43.35], [-10.63, 0.64, 43.35], [-12.99, 0.66, 41.08], [-10.63, 2.17, 41.08], [-12.99, 3.71, 41.08], [-10.63, 3.74, 38.8], [-12.99, 5.24, 38.8], [-10.63, 0.66, 38.83], [-13.0, 0.62, 36.55], [-10.63, 2.21, 36.58], [-12.98, 3.69, 36.48], [-10.63, 3.58, 34.16], [-12.96, 5.2, 34.16], [-10.63, 0.51, 34.49], [-3.54, 0.67, 54.62], [-1.18, 2.29, 54.54], [-3.54, 3.72, 54.85], [-1.18, 3.72, 52.46], [-3.54, 5.24, 52.44], [-1.18, 0.63, 52.42], [-3.54, 0.66, 50.16], [-1.17, 2.17, 50.16], [-3.54, 3.71, 50.16], [-1.17, 3.73, 47.89], [-3.54, 5.25, 47.89], [-1.17, 0.64, 47.89], [-3.54, 0.66, 45.62], [-1.17, 2.17, 45.62], [-3.54, 3.71, 45.62], [-1.17, 3.73, 43.35], [-3.54, 5.25, 43.35], [-1.17, 0.64, 43.35], [-3.54, 0.66, 41.08], [-1.17, 2.17, 41.08], [-3.54, 3.71, 41.08], [-1.17, 3.74, 38.8], [-3.54, 5.22, 38.82], [-1.17, 0.65, 38.83], [-3.54, 0.6, 36.58], [-1.16, 2.19, 36.57], [-3.54, 3.65, 36.51], [-1.14, 3.61, 34.18], [-3.54, 5.26, 34.43], [-1.19, 0.53, 34.43]], "largest_force_eV_per_A": 0.076}, "run_times": ["structure search with the learned potential PET-MAD and D3 (186 atoms): 198 s on 16 vCPUs (AMD EPYC).", "r²SCAN+rVV10 potentials and edges of a bulk crystal in our DFT code, 2 runs (3 to 6 atoms): 4 to 10 s each on 16 vCPUs (AMD EPYC).", "HSE06 band edges of a bulk crystal in our DFT code, 2 runs (3 to 6 atoms): 12 to 31 s each on 16 vCPUs (AMD EPYC, Intel Xeon).", "r²SCAN+rVV10 relaxation of a slab in our DFT code, 3 runs (90 to 186 atoms): 142 to 3,675 s each on 16 vCPUs (AMD EPYC, Intel Xeon).", "r²SCAN+rVV10 single point of a slab in our DFT code, 3 runs (90 to 186 atoms): 125 to 848 s each on 16 vCPUs (AMD EPYC)."]}